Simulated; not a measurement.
{"property": "segregation of a dopant, solute or vacancy to a planar fault", "host": "Si", "host_structure": "diamond-cubic", "fault": "coherent twin boundary on (1 1 1)", "guest": "C on a site of Si, neutral", "series": ["Guests on sites of Si at the coherent twin boundary on (1 1 1) in diamond-cubic Si"], "definition": "A segregation energy is that of the cell with the guest at a site, less that with it at the reference, 8.2 Å from the fault's middle. A negative one means that the fault binds the guest. The record is for this charge alone, which needn't be the stable one.", "method": "r²SCAN in VASP 6.6.1, with plane waves and PAW, in a fixed periodic cell of 288 sites, in which the faults lie 19 Å apart and the guest 13.3 Å from its images. The learned potential PET-MAD, which knows no charge, relaxed 24 starts, with the guest or its neighbours pushed off each site. r²SCAN relaxed every atom, from each ideal site, shaken and without symmetry. It took the PAW files Si and C, and our own optimiser moved the atoms. Any Bader charges are critic2's, on VASP's grid, and any moments are within the PAW spheres. The plane waves had a cutoff of 500 eV, with Gaussian smearing of 0.01 eV, and energies are taken to zero width. The k-mesh was 2×2×1, shifted off Γ. Each final structure was run with and without spin, unless it had closed shells and a gap of over 0.4 eV, and the lower state kept. HSE06 and PBEsol repeated the main sites as single points on r²SCAN's structures, at 500 and 500 eV. The structures were scaled by 0.999 for PBEsol, which brings the pure host to that functional's own volume. HSE06 began from r²SCAN's spin, at the one k-point (¼, ¼, ¼) and with a coarser grid for the orbitals, and its energies add r²SCAN's change from those to its own mesh and grid. There is no spin–orbit coupling, and no vibration or temperature. Neighbours are listed out to 2.87 Å, or to 1.22 times the nearest one's distance if that is more. The clean fault's and the perfect crystal's values are from smaller cells, with their own meshes and cutoffs.", "known_errors": "No segregation energy has been checked against a measurement. Wider or longer cells moved ten guests' energies by 0.003 eV (3%) on average, and at most by 0.019. A search with about three times the starts, and harder shakes, changed one of 32 cases drawn at random by over 0.01 eV: an interstitial H, by 0.08. None of those guests had a lone pair. Any checks and tests that are quoted were made in another program, our DFT code, on like cells. On 33 cases in semiconductors, the two programs' segregation energies differed on average by 0.005 eV (2%) in r²SCAN and 0.004 (2%) in HSE06, and at most by 0.04 of 1.5 eV.", "segregation_energy_on_the_site_nearest_the_fault's_middle_eV": {"r2SCAN": 0.049, "HSE06": 0.037, "PBEsol": 0.031}, "agreement": "The methods agree on the sign. They span 0.018, or 46% of their mean size.", "lowest_site_near_the_fault": {"height_ang": -5.11, "segregation_energy_eV": {"r2SCAN": -0.003, "HSE06": -0.003, "PBEsol": -0.004}}, "sites": [{"height_ang": -1.19, "segregation_energy_eV": {"r2SCAN": 0.049, "HSE06": 0.037, "PBEsol": 0.031}, "r2SCAN": {"without_the_guest": {"stacking": "hexagonal", "neighbours_ang": "3 Si at 2.356, 1 Si at 2.374"}, "neighbours_ang": "3 Si at 2.013, 1 Si at 2.033", "move_off_the_site_ang": 0.01, "bader_charge_e": -2.4, "gap_on_a_mesh_that_misses_the_band_edges_eV": 1.02}}, {"height_ang": -1.97, "segregation_energy_eV": {"r2SCAN": 0.001, "HSE06": -0.003, "PBEsol": -0.005}, "r2SCAN": {"without_the_guest": {"stacking": "cubic", "neighbours_ang": "4 Si at 2.356"}, "neighbours_ang": "1 Si at 2.008, 3 Si at 2.015", "move_off_the_site_ang": 0.0, "bader_charge_e": -2.4, "gap_on_a_mesh_that_misses_the_band_edges_eV": 1.0}}, {"height_ang": -4.33, "segregation_energy_eV": {"r2SCAN": 0.015}, "r2SCAN": {"without_the_guest": {"stacking": "cubic", "neighbours_ang": "4 Si at 2.355"}, "neighbours_ang": "1 Si at 2.012, 3 Si at 2.018", "move_off_the_site_ang": 0.0, "bader_charge_e": -2.4, "gap_on_a_mesh_that_misses_the_band_edges_eV": 1.03}}, {"height_ang": -5.11, "segregation_energy_eV": {"r2SCAN": -0.003, "HSE06": -0.003, "PBEsol": -0.004}, "r2SCAN": {"without_the_guest": {"stacking": "cubic", "neighbours_ang": "4 Si at 2.355"}, "neighbours_ang": "1 Si at 2.011, 3 Si at 2.018", "move_off_the_site_ang": 0.0, "bader_charge_e": -2.4, "gap_on_a_mesh_that_misses_the_band_edges_eV": 1.03}}, {"height_ang": -7.47, "segregation_energy_eV": {"r2SCAN": 0.002}, "r2SCAN": {"without_the_guest": {"stacking": "cubic", "neighbours_ang": "4 Si at 2.355"}, "neighbours_ang": "1 Si at 2.011, 3 Si at 2.018", "move_off_the_site_ang": 0.0, "bader_charge_e": -2.4, "gap_on_a_mesh_that_misses_the_band_edges_eV": 1.03}}, {"height_ang": 8.25, "role": "the reference", "stands_at_eV": 0.0, "r2SCAN": {"without_the_guest": {"stacking": "cubic", "neighbours_ang": "4 Si at 2.355"}, "neighbours_ang": "1 Si at 2.012, 3 Si at 2.019", "move_off_the_site_ang": 0.0, "bader_charge_e": -2.4, "gap_on_a_mesh_that_misses_the_band_edges_eV": 1.03}}], "change_in_the_fault's_energy_for_each_percent_of_those_sites_mJ_per_m2": {"about": "It's an estimate for dilute guests spread at random, with no segregation. One part sums the energies on the 8 atomic planes of Si nearest the fault, and is uncertain by about 0.5, from the reference alone. The other is from the fault's own stress, as each per cent changes the lattice by −0.409%, taken as alike along all axes.", "r2SCAN": -1.2, "its_parts": {"from_the_sites": 1.5, "from_the_lattice": -2.7}}, "relaxation_volume_at_the_reference_from_the_cell's_pressure_r2SCAN_ang3": -24.7, "clean_fault_r2SCAN": {"energy_mJ_per_m2": 19.0, "expansion_along_the_normal_ang": 0.017, "volume_for_each_site_ang3": 20.14}, "perfect_crystal_r2SCAN": {"space_group": "Fd-3m (227)", "unstrained_cell_to_which_the_indices_refer": {"a_ang": 5.44, "b_ang": 5.44, "c_ang": 5.44, "alpha": 90.0, "beta": 90.0, "gamma": 90.0}, "bulk_modulus_at_fixed_shape_and_sites_GPa": 98, "unstrained_gap_on_its_own_denser_mesh_eV": 0.78}, "structures_r2SCAN": {"about": "The atoms are those nearest the guest, in Å from it, with z along the fault's normal.", "cell_ang": [[11.54, -6.663, 0.0], [0.0, 13.325, 0.0], [0.0, 0.0, 37.723]], "at_a_height_of_-1.19_ang": ["C 0.000 0.000 0.000", "Si 1.645 0.950 -0.664", "Si 0.000 -1.900 -0.665", "Si -1.646 0.950 -0.665", "Si 0.000 0.001 2.033", "Si 1.868 1.079 -3.045", "Si 0.000 -2.156 -3.046", "Si -1.868 1.079 -3.045", "Si 3.747 -0.013 0.013", "Si -1.886 -3.238 0.013", "Si 1.885 -3.238 0.013", "Si 1.862 3.253 0.013", "Si -3.747 -0.013 0.013", "Si -1.862 3.253 0.013", "Si 0.000 -2.169 3.074", "Si 1.879 1.085 3.074", "Si -1.880 1.086 3.074"], "at_the_reference": ["C 0.000 0.000 0.000", "Si -0.001 -0.002 2.012", "Si 1.649 0.950 -0.671", "Si 0.000 -1.904 -0.671", "Si -1.650 0.950 -0.671", "Si 0.000 2.166 3.043", "Si 1.877 -1.085 3.043", "Si -1.878 -1.085 3.044", "Si 1.868 1.076 -3.055", "Si -1.867 1.076 -3.055", "Si 0.001 -2.158 -3.055", "Si 1.868 3.251 0.001", "Si -1.868 3.251 0.001", "Si 3.751 -0.011 0.001", "Si -1.882 -3.245 0.002", "Si 1.882 -3.245 0.001", "Si -3.751 -0.010 0.001"]}, "run_times": ["r²SCAN relaxation of the perfect crystal, in VASP (2 atoms): 40 s on 16 vCPUs (AMD EPYC).", "r²SCAN relaxation of a fault, with single points of it and of the perfect crystal, in VASP (24 atoms): 175 s on 32 vCPUs (Intel Xeon).", "a search of a guest's sites and forms on the learned potential PET-MAD (288 atoms): 140 s on 16 vCPUs (AMD EPYC).", "r²SCAN runs of the wide cell without a guest, in VASP, 2 runs (288 atoms): 1,902 to 2,987 s each on 32 vCPUs (AMD EPYC).", "r²SCAN relaxation and single point of a guest at one site, in VASP, 6 runs (288 atoms): 7,644 to 11,613 s each on 32 vCPUs (AMD EPYC).", "HSE06 single points on r²SCAN's structures, in VASP, 4 runs (288 atoms): 5,990 to 11,135 s each on 32 vCPUs (AMD EPYC, Intel Xeon).", "PBEsol search for the perfect crystal's volume, in VASP (2 atoms): 10 s on 16 vCPUs (Intel Xeon).", "PBEsol single points on r²SCAN's structures, in VASP, 4 runs (288 atoms): 589 to 1,040 s each on 32 vCPUs (AMD EPYC, Intel Xeon)."]}